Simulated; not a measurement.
{"formula": "RaSe2", "space_group": "C2/c", "property": "electric field gradients and quadrupole couplings", "method": {"name": "r²SCAN+rVV10", "program": "dft", "known_error": "In our tests on 74 crystals, 83 quadrupole couplings of various elements lay typically 10% from the measured ones, and within 25% four times in five, though small ones can be far off."}, "notes": ["The gradients are for atoms at rest. Vzz is the tensor's principal value of largest size.", "We haven't compared a gradient at Ra with measurement, so the known error doesn't cover it.", "The values leave out spin–orbit coupling.", "The remaining notes are on the crystal's structure and ground state.", "Nearly all the compounds of Ra from which the hull is built are copies of like elements' compounds, so a missing competing phase is likelier than usual.", "The gap in r²SCAN+rVV10 is typically 20 to 30% too narrow, by our tests."], "caution": "The crystal's structure or ground state is in some doubt; see the notes after the results.", "structure": {"cell": {"a": 9.928, "b": 5.023, "c": 9.644, "beta": 117.74}, "sites": [["Ra", "4e", 0, 0.1336, 0.25], ["Se", "8f", 0.1568, 0.3655, 0.0253]], "relaxed_in": "r²SCAN+rVV10", "starting_structure": "a guess, made by putting other elements into another crystal's structure, with its cell estimated from like compounds, by learned potentials and a fit to DFT's volumes"}, "values": {"sites": {"Ra": {"Vzz_1e21_V_per_m2": -6.56, "asymmetry": 0.63, "Vzz_axis": "at 26° to its shortest bond (to Se)"}, "Se": {"Vzz_1e21_V_per_m2": 59.1, "asymmetry": 0.08}}}, "ground_state": {"method": "r²SCAN+rVV10", "program": "dft", "energy_above_hull_meV_per_atom": 14, "magnetic_order": "none"}, "notes_on_the_results": {"notes": ["The remaining notes are on the crystal's structure and ground state.", "The crystal's relaxation moved far from the starting structure."]}, "run_times": {"this_property": ["r²SCAN+rVV10 single point with electric field gradients (6 atoms, 192 k-points): 40 s on 4 vCPUs (Intel Xeon)."]}}